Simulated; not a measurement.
{"formula": "Ca3La4O9", "space_group": "R3", "property": "infrared spectrum", "method": {"name": "r²SCAN, from the harmonic vibrations at Γ and the Born charges", "program": "dft", "known_error": "In our tests of r²SCAN on 200 measured infrared and Raman lines of 41 crystals, half of the frequencies were within 1.6% and nine in ten within 7%, soft ones worst, but no intensity was compared with a measurement."}, "notes": ["By symmetry, the optical modes are 15A + 15E, seen in both Raman and infrared spectra.", "Only a few kinds of bond are examined in naming a mode's motion, so it may also stretch others.", "An imaginary frequency means that in r²SCAN the crystal would distort along that vibration.", "The lines are at their harmonic, transverse frequencies, and a negative one is imaginary. Stability away from Γ wasn't calculated. Intensities are areas, averaged over directions and for a mole of the formula as it's written. A relative one has the largest as 100. Brackets give the direction of the field that is absorbed. Only the main shares of the kinetic energy are given.", "The remaining notes are on the crystal's structure and ground state.", "The gap in r²SCAN is typically 20 to 30% too narrow, by our tests."], "caution": "The crystal's structure or ground state is in some doubt; see the notes after the results.", "structure": {"cell": {"a": 6.029, "c": 26.612}, "sites": [["Ca", "3a", 0, 0, 0], ["Ca", "3a", 0, 0, 0.1808], ["Ca", "3a", 0, 0, 0.5635], ["La", "3a", 0, 0, 0.3064], ["La", "3a", 0, 0, 0.4365], ["La", "3a", 0, 0, 0.7376], ["La", "3a", 0, 0, 0.8722], ["O", "9b", 0.0229, 0.6668, 0.036], ["O", "9b", 0.0269, 0.3381, 0.9225], ["O", "9b", 0.0233, 0.6948, 0.4857]], "relaxed_in": "r²SCAN", "starting_structure": "a guess, made by putting other elements into a known structure and scaling its cell"}, "values": {"infrared_active_lines": 30, "strongest_line_cm-1": null, "as_calculated_for_the_unstable_structure": {"strongest_line_cm-1": 311, "its_intensity_km_per_mol": 3030, "total_intensity_km_per_mol": 14101, "highest_polar_longitudinal_frequency_cm-1": 603, "lines": [{"frequency_cm-1": -83, "symmetry": "E (⊥ c)", "relative_intensity": 29, "raman_active": true, "kinetic_energy": "O 81%"}, {"frequency_cm-1": 41, "symmetry": "E (⊥ c)", "relative_intensity": 0, "raman_active": true, "kinetic_energy": "O 66%, La 21%"}, {"frequency_cm-1": 67, "symmetry": "A (∥ c)", "relative_intensity": 6, "raman_active": true, "kinetic_energy": "La 57%, Ca 24%, O 19%"}, {"frequency_cm-1": 99, "symmetry": "E (⊥ c)", "relative_intensity": 8, "raman_active": true, "kinetic_energy": "La 65%, O 23%"}, {"frequency_cm-1": 109, "symmetry": "A (∥ c)", "relative_intensity": 22, "raman_active": true, "kinetic_energy": "La 40%, Ca 34%, O 25%"}, {"frequency_cm-1": 111, "symmetry": "A (∥ c)", "relative_intensity": 6, "raman_active": true, "kinetic_energy": "Ca 64%, O 24%"}, {"frequency_cm-1": 118, "symmetry": "E (⊥ c)", "relative_intensity": 0, "raman_active": true, "kinetic_energy": "La 75%, O 17%"}, {"frequency_cm-1": 137, "symmetry": "A (∥ c)", "relative_intensity": 15, "raman_active": true, "kinetic_energy": "La 50%, Ca 32%, O 19%"}, {"frequency_cm-1": 165, "symmetry": "A (∥ c)", "relative_intensity": 19, "raman_active": true, "kinetic_energy": "La 56%, O 29%"}, {"frequency_cm-1": 168, "symmetry": "E (⊥ c)", "relative_intensity": 2, "raman_active": true, "kinetic_energy": "La 82%"}, {"frequency_cm-1": 198, "symmetry": "A (∥ c)", "relative_intensity": 0, "raman_active": true, "kinetic_energy": "La 54%, Ca 39%"}, {"frequency_cm-1": 208, "symmetry": "E (⊥ c)", "relative_intensity": 3, "raman_active": true, "kinetic_energy": "O 50%, La 26%, Ca 24%"}, {"frequency_cm-1": 211, "symmetry": "A (∥ c)", "relative_intensity": 8, "raman_active": true, "kinetic_energy": "La 41%, Ca 37%, O 23%"}, {"frequency_cm-1": 219, "symmetry": "E (⊥ c)", "relative_intensity": 3, "raman_active": true, "kinetic_energy": "Ca 54%, La 32%"}, {"frequency_cm-1": 251, "symmetry": "A (∥ c)", "relative_intensity": 1, "raman_active": true, "kinetic_energy": "O 81%, Ca 16%"}, {"frequency_cm-1": 257, "symmetry": "E (⊥ c)", "relative_intensity": 25, "raman_active": true, "kinetic_energy": "O 51%, Ca 37%"}, {"frequency_cm-1": 270, "symmetry": "E (⊥ c)", "relative_intensity": 0, "raman_active": true, "kinetic_energy": "Ca 77%, O 20%"}, {"frequency_cm-1": 281, "symmetry": "A (∥ c)", "relative_intensity": 12, "raman_active": true, "kinetic_energy": "O 81%", "motion": "stretches La–O"}, {"frequency_cm-1": 311, "symmetry": "E (⊥ c)", "relative_intensity": 100, "raman_active": true, "kinetic_energy": "O 85%", "motion": "stretches La–O"}, {"frequency_cm-1": 334, "symmetry": "E (⊥ c)", "relative_intensity": 65, "raman_active": true, "kinetic_energy": "O 87%", "motion": "stretches Ca–O and La–O"}, {"frequency_cm-1": 356, "symmetry": "E (⊥ c)", "relative_intensity": 33, "raman_active": true, "kinetic_energy": "O 91%", "motion": "stretches Ca–O and La–O"}, {"frequency_cm-1": 366, "symmetry": "E (⊥ c)", "relative_intensity": 0, "raman_active": true, "kinetic_energy": "O 94%", "motion": "stretches La–O and Ca–O"}, {"frequency_cm-1": 366, "symmetry": "A (∥ c)", "relative_intensity": 0, "raman_active": true, "kinetic_energy": "O 96%"}, {"frequency_cm-1": 392, "symmetry": "E (⊥ c)", "relative_intensity": 44, "raman_active": true, "kinetic_energy": "O 97%", "motion": "stretches La–O"}, {"frequency_cm-1": 392, "symmetry": "A (∥ c)", "relative_intensity": 2, "raman_active": true, "kinetic_energy": "O 96%", "motion": "stretches La–O and Ca–O"}, {"frequency_cm-1": 404, "symmetry": "E (⊥ c)", "relative_intensity": 6, "raman_active": true, "kinetic_energy": "O 97%", "motion": "stretches La–O"}, {"frequency_cm-1": 407, "symmetry": "A (∥ c)", "relative_intensity": 2, "raman_active": true, "kinetic_energy": "O 94%", "motion": "stretches Ca–O"}, {"frequency_cm-1": 464, "symmetry": "A (∥ c)", "relative_intensity": 49, "raman_active": true, "kinetic_energy": "O 97%", "motion": "stretches La–O"}, {"frequency_cm-1": 566, "symmetry": "A (∥ c)", "relative_intensity": 1, "raman_active": true, "kinetic_energy": "O 95%", "motion": "stretches La–O"}, {"frequency_cm-1": 602, "symmetry": "A (∥ c)", "relative_intensity": 0, "raman_active": true, "kinetic_energy": "O 97%", "motion": "stretches La–O"}]}}, "ground_state": {"method": "r²SCAN", "program": "dft", "energy_above_hull_meV_per_atom": 186, "magnetic_order": "none"}, "notes_on_the_results": {"notes": ["No line or strength counts as a value, since the structure is unstable.", "The Born charges, as means over directions and each element's atoms, are 2.35 for Ca, 3.96 for La and −2.54 for O. A line's dipole needn't follow from the mean Born charges, since their principal values run from 3.16 to 4.64 for La and from −3.62 to −1.77 for O.", "The remaining notes are on the crystal's structure and ground state.", "The crystal's relaxation moved far from the starting structure."]}, "run_times": {"this_property": ["r²SCAN DFPT Γ-point phonons, permittivity and Born charges with their ground state (16 atoms, 32 k-points, further k-points of its own for the field's response): 35 s on 16 vCPUs (AMD EPYC)."]}}